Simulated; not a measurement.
{"formula": "YNi4Zn", "space_group": "Cmmm", "property": "plasma frequency and Fermi velocity", "method": {"name": "r²SCAN", "program": "The DFT code and BoltzTraP2 26.3.1", "known_error": "In our tests on 28 metals, its plasma frequencies missed the measured ones by 13% in the median and were mostly too high, most of all in the magnets Fe and FeSn, at 1.7 and 2.6 times the measured."}, "notes": ["BoltzTraP2 interpolated the bands from 407 irreducible k-points. The sums over the Fermi surface are at 300 K, without spin–orbit coupling. The plasma frequency is Drude's, unscreened. All electrons are taken to have one mean free path λ, which isn't calculated. Correlations that make electrons heavier are left out."], "structure": {"cell": {"a": 4.877, "b": 8.489, "c": 3.973}, "sites": [["Y", "2a", 0, 0, 0], ["Ni", "4f", 0.25, 0.25, 0.5], ["Ni", "4i", 0, 0.3245, 0], ["Zn", "2c", 0.5, 0, 0.5]], "relaxed_in": "r²SCAN", "starting_structure": "a guess, made by putting other elements into another crystal's structure, and relaxing or resizing it with learned potentials"}, "values": {"plasma_frequency_eV": 4.5, "rms_fermi_velocity_1e5_m_per_s": 3.99, "resistivity_times_mean_free_path_1e-16_ohm_m2": 10.4, "lowest_plasma_frequency_eV": 4.41, "highest_plasma_frequency_eV": 4.66, "resistivity_times_mean_free_path_along_best_axis_1e-16_ohm_m2": 9.26, "resistivity_times_mean_free_path_along_worst_axis_1e-16_ohm_m2": 12.2}, "ground_state": {"method": "r²SCAN", "program": "dft", "energy_above_hull_meV_per_atom": 0, "magnetic_order": "none"}, "notes_on_the_results": {"notes": ["The plasma frequency is 4.66 eV along c, 4.42 along b and 4.41 along a, with a root mean square of 4.50. On their own k-mesh, these sums have 0.67 states per eV and atom at the Fermi level.", "The resistivity times λ is 9.26 × 10⁻¹⁶ Ω m² along c, 10.0 along a and 12.2 along b, with a harmonic mean of 10.4."]}, "run_times": {"this_property": ["r²SCAN single point with band energies, 2 runs (6 atoms, 576 k-points): 15 s (bands at 161 k-points) and 25 s (bands at 320 k-points) on 4 vCPUs (AMD EPYC).", "r²SCAN single point with band energies (6 atoms, 576 k-points, bands at 407 k-points): 7 s on 16 vCPUs (AMD EPYC).", "BoltzTraP2, band interpolation and Boltzmann transport, 2 runs (6 atoms, 5 bands): 7 s (161 irreducible k-points) and 8 s (407 irreducible k-points) on 4 vCPUs (AMD EPYC).", "Together these used 5.5 vCPU-minutes."]}}